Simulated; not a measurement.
{"series": "Diffusion of Ag along interfaces of Ir (fcc)", "what_changes": "the liner or cap", "about": "These values are gathered from the members' own records, and the series may have further members that aren't given here. A pair of members is compared in the methods that have both. The methods disagree on it if two put it in opposite orders, each by more than any stated margin, and it's otherwise too close to tell if one is within that margin. Signs are counted likewise. A percentage is null where the mean size is within the margin. Agreement between methods doesn't show that they're right.", "quantities": [{"quantity": "activation energy in the easiest direction, in eV", "methods_and_checks": ["r²SCAN forms and saddles in the DFT code, from a learned potential's search, with the other methods as single points on those structures, scaled to their own lattices. They're at 0 K, with one defect in a small periodic cell. Each activation energy counts from the lowest state in its own cell, so an interface that binds the mover can have a higher one than the crystal and still carry more. H, B, C, N and O were made to travel only as interstitials. Guests weren't tried inside the liner or cap. This sort missed its lab check, of activation energies along wires' interfaces. Differences between liners or caps were off by 0.39 eV, or 128% of their measured size. Real liners and caps are often amorphous, and ours are crystals."], "members": [{"member": "coincidence interface of Ir(111) with O-terminated α-quartz SiO2(0001)", "r²SCAN": 1.79, "PBEsol": 2.02, "RPBE": 2.19}, {"member": "coincidence interface of Ir(111) with Ti-terminated TiN(111)", "note": "For Ag in place of Ir, with one Ir vacancy, at the interface: the host can rebuild around it into a structure that is 0.95 eV lower in r²SCAN, at the relaxations' settings. That was set aside, so its forms here are only metastable, and a route through rebuilt ones might have a lower top.", "r²SCAN": 3.66, "PBEsol": 4.04, "RPBE": 3.42}], "agreement": {"margin": 0.05, "all methods": {"on_each_member's_sign": {"agree": 2, "disagree": 0}, "on_each_pair's_order": {"agree": 1, "disagree": 0}}, "PBEsol against r²SCAN": {"on_each_member's_sign": {"agree": 2, "disagree": 0}, "on_each_pair's_order": {"agree": 1, "disagree": 0}, "mean_difference": 0.305, "mean_absolute_difference_as_percent_of_the_mean_size": 11.2, "mean_absolute_difference_in_changes_between_members_as_percent_of_their_mean_size": 8.0}, "RPBE against r²SCAN": {"on_each_member's_sign": {"agree": 2, "disagree": 0}, "on_each_pair's_order": {"agree": 1, "disagree": 0}, "mean_difference": 0.08, "mean_absolute_difference_as_percent_of_the_mean_size": 11.7, "mean_absolute_difference_in_changes_between_members_as_percent_of_their_mean_size": 34.2}}}, {"quantity": "segregation energy of the lowest state, in eV (negative where it's bound)", "methods_and_checks": ["r²SCAN forms and saddles in the DFT code, from a learned potential's search, with the other methods as single points on those structures, scaled to their own lattices. They're at 0 K, with one defect in a small periodic cell. Each activation energy counts from the lowest state in its own cell, so an interface that binds the mover can have a higher one than the crystal and still carry more. H, B, C, N and O were made to travel only as interstitials. Guests weren't tried inside the liner or cap. This sort missed its lab check, of activation energies along wires' interfaces. Differences between liners or caps were off by 0.39 eV, or 128% of their measured size. Real liners and caps are often amorphous, and ours are crystals."], "members": [{"member": "coincidence interface of Ir(111) with O-terminated α-quartz SiO2(0001)", "r²SCAN": -1.73, "PBEsol": -1.64, "RPBE": -1.72}, {"member": "coincidence interface of Ir(111) with Ti-terminated TiN(111)", "note": "For Ag in place of Ir, with one Ir vacancy, at the interface: the host can rebuild around it into a structure that is 0.95 eV lower in r²SCAN, at the relaxations' settings. That was set aside, so its forms here are only metastable, and a route through rebuilt ones might have a lower top.", "r²SCAN": -0.42, "PBEsol": -0.36, "RPBE": -0.38}], "agreement": {"margin": 0.05, "all methods": {"on_each_member's_sign": {"agree": 2, "disagree": 0}, "on_each_pair's_order": {"agree": 1, "disagree": 0}}, "PBEsol against r²SCAN": {"on_each_member's_sign": {"agree": 2, "disagree": 0}, "on_each_pair's_order": {"agree": 1, "disagree": 0}, "mean_difference": 0.075, "mean_absolute_difference_as_percent_of_the_mean_size": 7.0, "mean_absolute_difference_in_changes_between_members_as_percent_of_their_mean_size": 2.3}, "RPBE against r²SCAN": {"on_each_member's_sign": {"agree": 2, "disagree": 0}, "on_each_pair's_order": {"agree": 1, "disagree": 0}, "mean_difference": 0.025, "mean_absolute_difference_as_percent_of_the_mean_size": 2.3, "mean_absolute_difference_in_changes_between_members_as_percent_of_their_mean_size": 2.3}}}, {"quantity": "activation energy in the easiest direction less the perfect crystal's, in eV", "methods_and_checks": ["r²SCAN forms and saddles in the DFT code, from a learned potential's search, with the other methods as single points on those structures, scaled to their own lattices. They're at 0 K, with one defect in a small periodic cell. Each activation energy counts from the lowest state in its own cell, so an interface that binds the mover can have a higher one than the crystal and still carry more. H, B, C, N and O were made to travel only as interstitials. Guests weren't tried inside the liner or cap. This sort missed its lab check, of activation energies along wires' interfaces. Differences between liners or caps were off by 0.39 eV, or 128% of their measured size. Real liners and caps are often amorphous, and ours are crystals."], "members": [{"member": "coincidence interface of Ir(111) with O-terminated α-quartz SiO2(0001)", "r²SCAN": -2.25, "PBEsol": -2.39, "RPBE": -1.59}, {"member": "coincidence interface of Ir(111) with Ti-terminated TiN(111)", "note": "For Ag in place of Ir, with one Ir vacancy, at the interface: the host can rebuild around it into a structure that is 0.95 eV lower in r²SCAN, at the relaxations' settings. That was set aside, so its forms here are only metastable, and a route through rebuilt ones might have a lower top.", "r²SCAN": -0.38, "PBEsol": -0.37, "RPBE": -0.36}], "agreement": {"margin": 0.05, "all methods": {"on_each_member's_sign": {"agree": 2, "disagree": 0}, "on_each_pair's_order": {"agree": 1, "disagree": 0}}, "PBEsol against r²SCAN": {"on_each_member's_sign": {"agree": 2, "disagree": 0}, "on_each_pair's_order": {"agree": 1, "disagree": 0}, "mean_difference": -0.065, "mean_absolute_difference_as_percent_of_the_mean_size": 5.7, "mean_absolute_difference_in_changes_between_members_as_percent_of_their_mean_size": 8.0}, "RPBE against r²SCAN": {"on_each_member's_sign": {"agree": 2, "disagree": 0}, "on_each_pair's_order": {"agree": 1, "disagree": 0}, "mean_difference": 0.34, "mean_absolute_difference_as_percent_of_the_mean_size": 25.9, "mean_absolute_difference_in_changes_between_members_as_percent_of_their_mean_size": 34.2}}}, {"quantity": "activation energy of that mover's dilute flux in the easiest direction less the perfect crystal's, in eV (with the segregation energy counted)", "methods_and_checks": ["r²SCAN forms and saddles in the DFT code, from a learned potential's search, with the other methods as single points on those structures, scaled to their own lattices. They're at 0 K, with one defect in a small periodic cell. Each activation energy counts from the lowest state in its own cell, so an interface that binds the mover can have a higher one than the crystal and still carry more. H, B, C, N and O were made to travel only as interstitials. Guests weren't tried inside the liner or cap. This sort missed its lab check, of activation energies along wires' interfaces. Differences between liners or caps were off by 0.39 eV, or 128% of their measured size. Real liners and caps are often amorphous, and ours are crystals."], "members": [{"member": "coincidence interface of Ir(111) with O-terminated α-quartz SiO2(0001)", "r²SCAN": -3.98, "PBEsol": -4.03, "RPBE": -3.32}, {"member": "coincidence interface of Ir(111) with Ti-terminated TiN(111)", "note": "For Ag in place of Ir, with one Ir vacancy, at the interface: the host can rebuild around it into a structure that is 0.95 eV lower in r²SCAN, at the relaxations' settings. That was set aside, so its forms here are only metastable, and a route through rebuilt ones might have a lower top.", "r²SCAN": -0.8, "PBEsol": -0.72, "RPBE": -0.74}], "agreement": {"margin": 0.05, "all methods": {"on_each_member's_sign": {"agree": 2, "disagree": 0}, "on_each_pair's_order": {"agree": 1, "disagree": 0}}, "PBEsol against r²SCAN": {"on_each_member's_sign": {"agree": 2, "disagree": 0}, "on_each_pair's_order": {"agree": 1, "disagree": 0}, "mean_difference": 0.015, "mean_absolute_difference_as_percent_of_the_mean_size": 2.7, "mean_absolute_difference_in_changes_between_members_as_percent_of_their_mean_size": 4.1}, "RPBE against r²SCAN": {"on_each_member's_sign": {"agree": 2, "disagree": 0}, "on_each_pair's_order": {"agree": 1, "disagree": 0}, "mean_difference": 0.36, "mean_absolute_difference_as_percent_of_the_mean_size": 15.1, "mean_absolute_difference_in_changes_between_members_as_percent_of_their_mean_size": 18.9}}}]}